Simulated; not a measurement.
{"property": "local vibrational modes of a defect", "host": "4H-SiC", "formula": "SiC", "defect": "Mg on a site of Si paired with a vacancy of C", "symbol": "Mg_Si–v_C", "charge": "-1", "space_group_of_the_host": "P6_3mc", "series": ["Local modes of Mg on a site of Si paired with another defect, in 4H-SiC", "Local modes of Mg_Si–v_C in 4H-SiC, by charge", "Local modes of Mg_Si–v_C(-1) across hosts"], "method": "Every value is calculated by DFT, and not measured, in the plane-wave PAW program VASP 6.6.1, and is in the meta-GGA r²SCAN unless it's under another method's name. The cell has 96 sites, on the lattice of r²SCAN in our DFT code, with one mean-value k-point, a cutoff of 500 eV and the PAW files C_GW_new, Mg and Si. Its charge has a uniform background, and its forces no correction for that. Each run began with a rough one in PBEsol, from neutral atoms, whose mismatch in charge can set off a BRMIX warning there. The form and spin that it starts from were the lowest at this charge in HSE06, in a search of many sites, shapes and spins in our DFT code, on an earlier build, in which this charge is stable for some Fermi levels. That leaves out states whose carrier spreads into the host's bands. Such a search misses a lower form in about 4% of cases. r²SCAN relaxed that start, and moved the light atom (Mg#1) by ±0.02 Å along three axes. The other force constants began as the perfect supercell's in r²SCAN, with guessed springs for new bonds. Those that a local mode needs were then calculated, by further moves along it, until at least 95% of it lay along calculated moves. That analysis is by our own code. To compare methods, the screened hybrid HSE06 and the GGAs PBEsol and RPBE were each set to relax the defect in that cell, and to move it there along the highest of those modes, up to three (only the highest of a degenerate set), allowing for a small change in their shape. All keep that one lattice. Each method's own would change its values. There is no dispersion term, spin–orbit coupling, temperature or zero-point expansion of the lattice.", "lab_check": "For modes of heavier atoms, r²SCAN passed a check against 45 measured lines in semiconductors, with none in an oxide. It found no mode for one. Its harmonic values of the rest were 2.0% off on average and 9% at worst, and its changes between defects in one host were 8% off, with the right sign in 269 of the 270 that were over 3%. HSE06 was about 2% off, and PBEsol and RPBE 3 to 4% too low. Over both H and heavier atoms, 45 isotope shifts were 4.6% off. Most of the measured lines were read in abstracts, reviews and tables, and no mode in a gap of the host's bands was among them.", "known_error": "In 95 defects in oxides, nitrides and other crystals with wide gaps, a cell of about twice this size changed local modes by 0.5% on average and 2.6% at most, but for one that relaxed otherwise. A 2×2×2 k-mesh changed those of about 120 defects by 0.2% on average and 3% at most. Harder PAW files at 950 eV changed 115 defects' modes by 0.5% on average and 7% at most. Moving every atom changed three defects' by at most 0.2%. A mode near a band's edge can count as local in one cell and not in another, and one can be missed if it's weakly localised, above all in a gap, or if it lies mostly on a displaced neighbour. Under 1,000 cm⁻¹ HSE06's values, which come from its forces, are now and then rough. ", "definitions": "A local mode here lies outside the perfect crystal's phonon bands (over 1% above their top, or in a gap and 2.5% clear of them), and has at least 30% of its kinetic energy on the light atoms and their neighbours. The defect's other atoms may have modes of their own, which are given apart, and only where they were calculated and lie over 2% above the bands. The point group is that of the atoms within about 3 Å of the defect, to 0.05 Å. Modes that it makes degenerate are given as one, at their mean, since the cell's shape and its k-points can split them, and can lower the point group too. Wavenumbers are harmonic unless they're called anharmonic, and are for each element's commonest isotope. Whether a mode shows in infrared absorption or Raman scattering isn't calculated. A light atom's force constants and own wavenumbers are with every other atom held, along its three principal axes, and aren't lines of a spectrum. Its quartiles are those of the wavenumbers among which its kinetic energy along that axis is shared once all atoms move. Inside the host's bands these are rough, since they rest mostly on the perfect crystal's force constants, and are no sharp lines. A small v is a vacancy.", "structure_in_r²SCAN": {"shape": "One Mg lies on a 4-fold site of Si, with 3 C at 2.09 to 2.12 Å. A 4-fold site of C is empty, 1.71 Å from the Mg.", "point_group": "Cs", "atoms_Å": {"Mg#1": "0.000 0.000 0.000", "C#2": "-1.678 1.104 -0.590", "C#3": "1.679 1.101 -0.591", "C#4": "0.002 0.118 2.119", "C#5": "-3.013 -1.623 -0.516", "C#6": "3.020 -1.620 -0.521", "Si#7": "-0.005 -1.604 -2.502"}, "largest_force_left_eV/Å": 0.009}, "electrons_in_r²SCAN": {"net_spin_μB": 1, "moments_in_the_atoms'_spheres_μB": {"Si#7": 0.2}, "least_gap_within_one_spin_at_the_k_point_eV": 0.93, "energies_of_other_net_spins_above_it_unrelaxed_eV": {"3 μB": 2.16}}, "top_of_the_host's_phonon_bands_in_r²SCAN": "956 cm⁻¹, from the force constants of a perfect cell of 160 sites. Those lack the long-range field of the longest longitudinal optical waves, which may lie higher, or in a gap. Without that field a gap among the optical bands can also close, and a mode in it then isn't listed.", "local_modes": [{"r²SCAN_wavenumber_cm⁻¹": 701, "degeneracy": 1, "lies": "in the gap between the host's phonon bands, from 627 to 740 cm⁻¹", "motion": "It's mostly a motion of other atoms, with under a tenth of its kinetic energy on Mg#1.", "shares_of_its_kinetic_energy": {"C#3": 0.23, "C#2": 0.15, "C#6": 0.08, "C#5": 0.07, "Mg#1": 0.04}, "moves_for_a_longest_of_1": {"Mg#1": "-0.29 -0.02 0.01", "C#2": "0.65 -0.34 0.33", "C#3": "0.81 0.44 -0.40", "C#5": "0.55 -0.07 -0.05", "C#6": "0.58 0.13 0.04", "Si#7": "0.11 0.01 -0.01"}, "changes_of_bonds_with_those_moves": {"Mg#1–C#3": 1.23, "Mg#1–C#2": -1.01}, "isotopes_in_r²SCAN": [{"change": "²⁶Mg in place of ²⁴Mg at Mg#1", "wavenumber_cm⁻¹": 700, "shift_cm⁻¹": -1.0}], "by_method_cm⁻¹": {"r²SCAN": 701, "HSE06": 704, "PBEsol": 690, "RPBE": 694}, "methods'_range_as_%_of_their_mean": 1.9}, {"r²SCAN_wavenumber_cm⁻¹": 697, "degeneracy": 1, "lies": "in the gap between the host's phonon bands, from 627 to 740 cm⁻¹", "motion": "It's mostly a motion of other atoms, with under a tenth of its kinetic energy on Mg#1.", "shares_of_its_kinetic_energy": {"C#4": 0.36, "C#2": 0.08, "C#5": 0.07, "C#6": 0.07, "C#3": 0.05}, "moves_for_a_longest_of_1": {"Mg#1": "0.02 -0.06 -0.10", "C#2": "-0.37 0.25 -0.14", "C#3": "0.29 0.20 -0.10", "C#4": "0.00 0.07 1.00", "C#5": "0.44 0.09 -0.04", "C#6": "-0.44 0.06 -0.01", "Si#7": "0.00 0.05 0.01"}, "changes_of_bonds_with_those_moves": {"Mg#1–C#3": 0.36, "Mg#1–C#2": 0.48, "Mg#1–C#4": 1.11}, "isotopes_in_r²SCAN": [{"change": "¹³C in place of ¹²C at C#4", "wavenumber_cm⁻¹": 692, "shift_cm⁻¹": -5.4}], "by_method_cm⁻¹": {"r²SCAN": 697, "HSE06": 699, "PBEsol": 683, "RPBE": 688}, "methods'_range_as_%_of_their_mean": 2.4}, {"r²SCAN_wavenumber_cm⁻¹": 684, "degeneracy": 1, "lies": "in the gap between the host's phonon bands, from 627 to 740 cm⁻¹", "motion": "It's mostly a motion of other atoms, with under a tenth of its kinetic energy on Mg#1.", "shares_of_its_kinetic_energy": {"C#4": 0.22, "C#2": 0.17, "C#3": 0.12, "C#5": 0.06, "C#6": 0.06, "Mg#1": 0.05}, "moves_for_a_longest_of_1": {"Mg#1": "-0.02 0.16 -0.28", "C#2": "0.69 -0.45 0.31", "C#3": "-0.58 -0.38 0.25", "C#4": "0.01 0.04 1.00", "C#5": "-0.50 -0.14 0.03", "C#6": "0.48 -0.12 0.00", "Si#7": "0.00 -0.06 0.00"}, "changes_of_bonds_with_those_moves": {"Mg#1–C#3": -0.87, "Mg#1–C#2": -1.06, "Mg#1–C#4": 1.27}, "isotopes_in_r²SCAN": [{"change": "²⁶Mg in place of ²⁴Mg at Mg#1", "wavenumber_cm⁻¹": 683, "shift_cm⁻¹": -1.2}], "by_method_cm⁻¹": {"r²SCAN": 684, "HSE06": 686, "PBEsol": 671, "RPBE": 675}, "methods'_range_as_%_of_their_mean": 2.2}], "light_atoms_in_r²SCAN": [{"atom": "Mg#1", "neighbours_Å": {"C#3": 2.093, "C#2": 2.094, "C#4": 2.122}, "principal_axes": [{"axis": "-1.00 -0.01 0.02", "force_constant_eV/Å²": 13.6, "own_wavenumber_cm⁻¹": 393, "quartiles_cm⁻¹": [260, 320, 450]}, {"axis": "-0.02 0.45 -0.89", "force_constant_eV/Å²": 11.7, "own_wavenumber_cm⁻¹": 364, "quartiles_cm⁻¹": [230, 280, 390]}, {"axis": "0.00 0.89 0.45", "force_constant_eV/Å²": 6.4, "own_wavenumber_cm⁻¹": 269, "quartiles_cm⁻¹": [220, 220, 240]}]}], "bonds_by_method_Å": {"mean from Mg#1 to C#3, C#2 and C#4": {"r²SCAN": 2.103, "HSE06": 2.103, "PBEsol": 2.104, "RPBE": 2.106}}, "host_crystal": {"primitive_cell_Å": ["3.0779 0.0000 0.0000", "-1.5390 2.6655 0.0000", "0.0000 0.0000 10.0772"], "supercell_matrices": {"96 sites": [[4, 2, 0], [-2, 2, 0], [1, 2, 1]]}}, "run_times": ["r²SCAN relaxation, force constants and local modes, in VASP, in the small cell (95 atoms): 11,094 s on 16 vCPUs (AMD EPYC).", "HSE06 relaxation and displacements, in VASP, in the small cell (95 atoms): 3,124 s on 32 vCPUs (AMD EPYC).", "PBEsol relaxation and displacements, in VASP, in the small cell (95 atoms): 672 s on 16 vCPUs (AMD EPYC).", "RPBE relaxation and displacements, in VASP, in the small cell (95 atoms): 589 s on 16 vCPUs (AMD EPYC).", "r²SCAN single point at another spin, in VASP, in the small cell (95 atoms): 166 s on 16 vCPUs (AMD EPYC)."]}